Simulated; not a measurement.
{"material": "P6₄22 TaSi₂(10-10) on P2₁/m ZrSe₃(001)", "family": "metals on semiconductors and insulators", "design": {"substrate": "ZrSe3", "film": "TaSi2", "fit": 1}, "method": "One abrupt interface between two stoichiometric slabs in vacuum, at 0 K, with the film strained to the substrate. Indices are on the axes of each space group's standard setting. Each crystal was relaxed beforehand in r²SCAN+rVV10 in VASP. The learned potential PET-MAD ranked its faces and endings, and with D3 chose the arrangement, and but for magnetic metals and some other magnets set the film's thinning and inner displacements and each slab's far face, which DFT holds as they are. r²SCAN+rVV10 in our DFT code (PAW, 480 eV, dipole correction) relaxed up to 6 Å on each side of the interface, and the same atoms of each slab alone, for up to three pairs of endings. The values are those of the pair with the highest work of separation less the cost of its two cuts, which is the potential's less what the bare slabs gain in DFT. Band edges are those of the unstrained bulk crystals in HSE06, plus any spin–orbit shift from r²SCAN in VASP, lined up by the atoms' potentials in each slab's middle, and followed to the interface along any field there.", "check_against_measurements": {"summary": "The barriers were compared with published measurements on 249 pairs, whatever face was measured and with a pair's two barriers related by its measured gap, and were 0.45 eV off for electrons and 0.53 for holes (root mean square), with the largest misses on wide gaps. Their differences between two substrates under one metal beat predicting none, though for electrons only narrowly without the gaps of over 5 eV, but those between two metals on one substrate didn't: they were 0.44 eV off against 0.38, though 70% of those measured at 0.2 eV or more had the right sign. The works were compared with those of 62 pairs, mostly from liquid drops on ceramics or glass and then raised by 28% (the median by which the solid metals' calculated surface energies exceed their liquids' measured surface tensions), and were 0.76 J/m² too high on average, most of all on nitrides, SiC and diamond, and their differences were worse than predicting none (1.04 against 0.54 J/m²). The dipole is unchecked. Where two metals' barriers were calculated to differ by 0.65 eV or more, the measured difference was typically a third of that, so a ranking of metals is the calculation's, and may not hold in real contacts. The 25 electron barriers that were calculated at 0.6 eV or less, with 1.5 eV or more for holes, were 0.5 eV too low on average. About a fifth of the library was added after this comparison: most of its magnets, ordered alloys and semimetals, every crystal of over 24 atoms, and those with Pr, Nd or a noble gas. Eleven electron barriers with those metals, seven of them Cr's, were then 0.77 eV off, or 0.43 without Cr on BN, which was 2.2 eV too low. Three more were stopped unfinished.", "properties": {"electron barrier": {"bar": "missed, with an error in a change of substrate of 0.63 eV, against a bar of 0.40 and 1.31 for predicting no change", "least_change_taken_as_resolved": "0.65 eV"}, "hole barrier": {"bar": "missed, with an error in a change of substrate of 0.80 eV, against a bar of 0.40 and 1.71 for predicting no change", "least_change_taken_as_resolved": "0.8 eV"}}, "failed": {"a barrier's change between two metals on one substrate": "an error of 0.44 eV, against a bar of 0.40 and 0.38 for predicting no change", "work of separation": "an error in a change of 1.04 J/m², against a bar of 0.45 and 0.54 for predicting no change"}}, "known_limit": "Against measurements of liquid metals on crystals with a gap, this method's works of separation did worse than predicting no change. They are those of ideal, clean faces, and can be many times the measured ones, above all on diamond, SiC and nitrides.", "warnings": ["Nothing tests how far the two crystals would react in time, or whether this interface could be grown. Other faces, endings or oxygen contents can give very different values."], "caution": "Some of these results are doubtful; see the notes after them.", "substrate": {"formula": "ZrSe3", "space_group": "P2_1/m", "lattice_lengths_A": [5.418, 3.761, 9.544], "face": "(001)", "cells_in_the_ending": 1, "outer_planes_before_relaxing": "Se₂, Zr at 1.7 Å, Se at 2.6 Å", "on_the_relaxed_bare_face": "each element's outermost atom lies at a depth of 0.0 Å for Se and 1.6 Å for Zr", "hse06_gap_eV": 0.95, "r2scan_rvv10_gap_without_spin_orbit_coupling_eV": 0.56, "spin_orbit_coupling_included": true, "bare_ionisation_energy_eV": 5.7, "bare_electron_affinity_eV": 4.75}, "film": {"formula": "TaSi2", "space_group": "P6_422", "lattice_lengths_A": [4.767, 4.767, 6.553], "face": "(10-10)", "cells_in_the_ending": 1, "outer_planes_before_relaxing": "Ta, Si₂ at 0.7 Å, Si at 1.3 Å, Ta₂ at 2.1 Å", "on_the_relaxed_bare_face": "each element's outermost atom lies at a depth of 0.0 Å for Ta and 0.4 Å for Si", "note": "The lattice lengths are the unstrained crystal's, and the bare levels the strained film's.", "bare_work_function_eV": 3.78}, "fit": "2 cells of TaSi₂(10-10) on 3 of ZrSe₃(001), with [0001] along [1-10], in 61.1 Å² and 126 atoms; the film is strained by +0.9% and −3.0% in the plane and +0.5% along its normal", "values": {"electron_barrier_eV": 0.21, "hole_barrier_eV": 0.74, "work_of_separation_J_per_m2": 1.68, "shortest_distance_across_A": 2.6, "interface_dipole_eV": -1.18}, "standard_errors": {"electron_barrier_eV": 0.2, "hole_barrier_eV": 0.2, "interface_dipole_eV": 0.2}, "definitions": {"electron_barrier_eV": "The substrate's conduction edge less the Fermi level.", "hole_barrier_eV": "The Fermi level less the substrate's valence edge.", "work_of_separation_J_per_m2": "The energy to part the interface into two relaxed slabs, with the film still strained.", "shortest_distance_across_A": "The shortest distance between an atom of the substrate and one of the film.", "interface_dipole_eV": "How far joining raises the film's levels against the substrate's, from where a common vacuum level puts them.", "standard_errors": "Rough allowances for tied endings, a field in a slab, charge in r²SCAN's bands or a semimetal's gap on the k-mesh. They aren't statistical, and leave out the method's own error."}, "search": ["the learned potential PET-MAD, with D3's dispersion, relaxed 32 placings of 2 pairs of endings, and has a work of separation of 1.88 J/m² for this one", "ZrSe₃ ends, before relaxing and in one cell of its face, in Se₂, Zr at 1.7 Å, Se at 2.6 Å", "TaSi₂ ends, before relaxing and in one cell of its face, in Ta, Si₂ at 0.7 Å, Si at 1.3 Å, Ta₂ at 2.1 Å", "TaSi₂ is chiral, and the search may have laid it in either hand"], "other_endings": ["in the same DFT with TaSi₂ ending in Si₂, Si at 0.7 Å, Ta₂ at 1.4 Å, Si at 2.2 Å, which ranks 0.50 J/m² behind: electron barrier 0.12 eV, hole barrier 0.83 eV, dipole −0.36 eV and work of separation 1.13 J/m², with a bare work function of 4.51 eV for TaSi₂ and Si–Se nearest across (its joined cell's furthest atom, of Si, moved 0.37 Å; less sure, for charge in r²SCAN's own bands)"], "bonding": "shortest distance across 2.60 Å (Ta–Se, the film's atom first); contacts within 1.17 times their covalent radii and 0.7 Å of both atoms' shortest: Ta–Se 6.5 per nm² at 2.60–2.63 Å", "structure": {"cell_A": [[3.761, 5.418, 0.0], [-7.522, 5.418, 0.0], [0.0, 0.0, 51.84]], "symbols": "Se Se Zr Se Se Zr Se Se Se Se Zr Se Se Zr Se Se Se Se Zr Se Se Zr Se Se Se Se Zr Se Se Zr Se Se Se Se Zr Se Se Zr Se Se Se Se Zr Se Se Zr Se Se Se Se Zr Se Se Zr Se Se Se Se Zr Se Se Zr Se Se Se Se Zr Se Se Zr Se Se Si Si Si Ta Ta Si Si Si Ta Si Si Si Ta Ta Si Si Si Ta Si Si Si Ta Ta Si Si Si Ta Si Si Si Ta Ta Si Si Si Ta Si Si Si Ta Ta Si Si Si Ta Si Si Si Ta Ta Si Si Si Ta", "substrate_atoms": 72, "positions_from_the_learned_potential_A": [[-6.58, 5.23, 6.61], [-2.83, 7.57, 6.63], [-0.94, 6.4, 8.25], [-4.7, 3.69, 9.24], [-2.82, 6.4, 10.23], [-2.82, 9.11, 11.22], [-0.94, 7.91, 12.82], [-4.7, 4.84, 12.88], [-2.82, 6.47, 16.06], [-2.82, 8.83, 16.12], [-0.94, 7.63, 17.72], [-4.7, 4.92, 18.7], [-2.82, 7.63, 19.71], [-6.58, 4.92, 20.68], [-4.7, 3.72, 22.29], [-0.94, 6.08, 22.35], [-2.82, 7.71, 25.52], [-2.82, 10.06, 25.58], [-4.7, 3.45, 27.19], [-0.9, 6.15, 28.21], [-2.81, 8.85, 29.16], [-2.82, 6.15, 30.12], [-4.72, 4.93, 31.72], [-0.92, 7.37, 31.73], [0.94, 5.23, 6.61], [0.93, 2.16, 6.63], [-4.7, 6.4, 8.25], [-4.7, 9.11, 9.24], [-6.58, 6.4, 10.23], [0.94, 3.69, 11.22], [-4.7, 7.91, 12.82], [2.82, 4.84, 12.88], [-6.58, 6.47, 16.06], [0.94, 3.41, 16.12], [-4.7, 7.63, 17.72], [2.82, 4.92, 18.7], [0.94, 2.21, 19.71], [0.94, 4.92, 20.68], [-4.7, 9.14, 22.29], [-4.7, 6.08, 22.35], [0.94, 2.29, 25.52], [0.94, 4.64, 25.58], [-4.7, 8.86, 27.19], [-4.73, 6.15, 28.21], [0.94, 3.44, 29.16], [-6.62, 6.18, 30.2], [2.86, 4.67, 31.67], [-4.67, 7.43, 31.83], [-2.82, 5.23, 6.61], [-2.83, 2.16, 6.63], [-0.94, 0.98, 8.25], [-0.94, 3.69, 9.24], [0.94, 6.4, 10.23], [-2.82, 3.69, 11.22], [-0.94, 2.49, 12.82], [-0.94, 4.84, 12.88], [0.94, 6.47, 16.06], [-2.82, 3.41, 16.12], [-0.94, 2.21, 17.72], [-0.94, 4.92, 18.7], [-2.82, 2.21, 19.71], [-2.82, 4.92, 20.68], [-0.94, 3.72, 22.29], [2.82, 6.08, 22.35], [-2.82, 2.29, 25.52], [-2.82, 4.64, 25.58], [-0.94, 3.45, 27.19], [-0.94, 0.74, 28.2], [-2.83, 3.45, 29.16], [0.98, 6.12, 30.2], [-0.97, 4.87, 31.82], [-0.98, 2.21, 31.67], [-2.48, 4.3, 45.23], [0.62, 5.3, 45.23], [-4.69, 3.44, 44.73], [-0.55, 3.19, 44.03], [-1.32, 6.41, 44.03], [-2.81, 2.09, 43.39], [0.56, 5.07, 42.6], [-2.42, 4.53, 42.61], [-0.93, 0.74, 41.96], [-0.65, 3.22, 41.33], [-1.22, 6.38, 41.32], [-2.81, 2.09, 40.68], [-2.48, 4.58, 39.93], [0.62, 5.02, 39.93], [-0.93, 0.74, 39.19], [-1.3, 6.42, 38.52], [-0.57, 3.19, 38.52], [-2.81, 2.09, 37.89], [-2.53, 4.59, 37.22], [0.67, 5.01, 37.22], [-4.69, 3.45, 36.57], [-0.62, 3.23, 35.85], [-1.25, 6.38, 35.86], [-2.81, 2.08, 34.96], [0.66, 5.02, 34.52], [-2.52, 4.56, 34.51], [-0.93, 0.73, 33.8], [-6.24, 7.01, 45.23], [-3.14, 8.01, 45.23], [-0.93, 0.73, 44.73], [-4.31, 5.9, 44.03], [2.45, 3.7, 44.03], [-6.57, 4.8, 43.39], [-3.2, 7.78, 42.6], [-6.18, 7.23, 42.61], [-4.7, 3.45, 41.96], [-4.41, 5.93, 41.33], [2.55, 3.67, 41.32], [-6.57, 4.8, 40.68], [1.28, 1.88, 39.93], [-3.14, 7.73, 39.93], [-4.69, 3.45, 39.19], [2.46, 3.71, 38.53], [-4.33, 5.9, 38.52], [-6.57, 4.8, 37.89], [1.23, 1.88, 37.22], [-3.09, 7.72, 37.22], [-0.93, 0.74, 36.57], [-4.37, 5.94, 35.85], [2.52, 3.67, 35.86], [-6.57, 4.8, 34.96], [-3.11, 7.74, 34.51], [1.23, 1.86, 34.52], [-4.69, 3.44, 33.85]], "relaxed_positions_A": [[-6.58, 5.23, 6.61], [-2.83, 7.57, 6.63], [-0.94, 6.4, 8.25], [-4.7, 3.69, 9.24], [-2.82, 6.4, 10.23], [-2.82, 9.11, 11.22], [-0.94, 7.91, 12.82], [-4.7, 4.84, 12.88], [-2.82, 6.47, 16.06], [-2.82, 8.83, 16.12], [-0.94, 7.63, 17.72], [-4.7, 4.92, 18.7], [-2.82, 7.63, 19.71], [-6.58, 4.92, 20.68], [-4.7, 3.72, 22.29], [-0.94, 6.08, 22.35], [-2.82, 7.71, 25.52], [-2.82, 10.06, 25.58], [-4.7, 3.45, 27.19], [-0.9, 6.16, 28.19], [-2.82, 8.86, 29.15], [-2.82, 6.15, 30.11], [-4.72, 4.94, 31.71], [-0.92, 7.37, 31.71], [0.94, 5.23, 6.61], [0.93, 2.16, 6.63], [-4.7, 6.4, 8.25], [-4.7, 9.11, 9.24], [-6.58, 6.4, 10.23], [0.94, 3.69, 11.22], [-4.7, 7.91, 12.82], [2.82, 4.84, 12.88], [-6.58, 6.47, 16.06], [0.94, 3.41, 16.12], [-4.7, 7.63, 17.72], [2.82, 4.92, 18.7], [0.94, 2.21, 19.71], [0.94, 4.92, 20.68], [-4.7, 9.14, 22.29], [-4.7, 6.08, 22.35], [0.94, 2.29, 25.52], [0.94, 4.64, 25.58], [-4.7, 8.86, 27.19], [-4.74, 6.15, 28.19], [0.94, 3.44, 29.16], [-6.62, 6.19, 30.2], [2.85, 4.68, 31.66], [-4.67, 7.41, 31.79], [-2.82, 5.23, 6.61], [-2.83, 2.16, 6.63], [-0.94, 0.98, 8.25], [-0.94, 3.69, 9.24], [0.94, 6.4, 10.23], [-2.82, 3.69, 11.22], [-0.94, 2.49, 12.82], [-0.94, 4.84, 12.88], [0.94, 6.47, 16.06], [-2.82, 3.41, 16.12], [-0.94, 2.21, 17.72], [-0.94, 4.92, 18.7], [-2.82, 2.21, 19.71], [-2.82, 4.92, 20.68], [-0.94, 3.72, 22.29], [2.82, 6.08, 22.35], [-2.82, 2.29, 25.52], [-2.82, 4.64, 25.58], [-0.94, 3.45, 27.19], [-0.94, 0.74, 28.18], [-2.82, 3.45, 29.15], [0.98, 6.12, 30.2], [-0.97, 4.89, 31.78], [-0.97, 2.22, 31.66], [-2.48, 4.3, 45.35], [0.61, 5.3, 45.35], [-4.69, 3.44, 44.84], [-0.55, 3.19, 44.14], [-1.32, 6.4, 44.14], [-2.81, 2.09, 43.5], [0.55, 5.07, 42.72], [-2.42, 4.52, 42.72], [-0.94, 0.74, 42.07], [-0.65, 3.22, 41.44], [-1.22, 6.38, 41.44], [-2.81, 2.09, 40.8], [-2.49, 4.58, 40.04], [0.62, 5.02, 40.05], [-0.93, 0.74, 39.27], [-1.29, 6.4, 38.61], [-0.57, 3.2, 38.61], [-2.81, 2.09, 37.93], [-2.56, 4.59, 37.3], [0.69, 5.01, 37.3], [-4.69, 3.45, 36.61], [-0.65, 3.25, 35.93], [-1.22, 6.36, 35.92], [-2.81, 2.1, 34.97], [0.74, 5.04, 34.61], [-2.58, 4.57, 34.54], [-0.93, 0.74, 33.8], [-6.24, 7.0, 45.35], [-3.15, 8.01, 45.35], [-0.93, 0.73, 44.84], [-4.31, 5.9, 44.14], [2.44, 3.69, 44.14], [-6.58, 4.8, 43.5], [-3.21, 7.78, 42.72], [-6.18, 7.23, 42.72], [-4.7, 3.44, 42.07], [-4.41, 5.93, 41.44], [2.54, 3.67, 41.44], [-6.57, 4.8, 40.8], [1.27, 1.87, 40.04], [-3.14, 7.73, 40.05], [-4.7, 3.45, 39.27], [2.47, 3.69, 38.61], [-4.33, 5.91, 38.61], [-6.58, 4.8, 37.93], [1.2, 1.88, 37.3], [-3.07, 7.72, 37.3], [-0.93, 0.74, 36.6], [-4.41, 5.95, 35.92], [2.54, 3.64, 35.93], [-6.58, 4.79, 34.97], [-3.04, 7.74, 34.54], [1.16, 1.85, 34.6], [-4.7, 3.45, 33.88]], "largest_force_eV_per_A": 0.066}, "notes_on_the_results": {"warnings": ["The Fermi level has reached r²SCAN's own conduction band, whose carriers hold it back, so the barriers are less sure. The edges are read just behind the relaxed atoms."]}, "run_times": ["structure search with the learned potential PET-MAD and D3 (126 atoms): 119 s on 16 vCPUs (Intel Xeon).", "r²SCAN+rVV10 potentials and edges of a bulk crystal in our DFT code (8 atoms): 10 s on 16 vCPUs (AMD EPYC).", "HSE06 band edges of a bulk crystal in our DFT code (8 atoms): 9 s on 16 vCPUs (AMD EPYC).", "r²SCAN+rVV10 relaxation of a slab in our DFT code, 5 runs (54 to 126 atoms): 83 to 1,096 s each on 16 vCPUs (Intel Xeon).", "r²SCAN+rVV10 single point of a slab in our DFT code, 5 runs (54 to 126 atoms): 49 to 774 s each on 16 vCPUs (Intel Xeon)."]}